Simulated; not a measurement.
{"material": "P6₃/mmc Cr₂AlC(0001) on P-3m1 Sm₂O₂S(0001)", "family": "metals on semiconductors and insulators", "design": {"substrate": "Sm2O2S", "film": "Cr2AlC", "fit": 1}, "method": "One abrupt interface between two stoichiometric slabs in vacuum, at 0 K, with the film strained to the substrate. Indices are on the axes of each space group's standard setting. Each crystal was relaxed beforehand in r²SCAN+rVV10 in VASP. The learned potential PET-MAD ranked its faces and endings, and with D3 chose the arrangement, and but for magnetic metals and some other magnets set the film's thinning and inner displacements and each slab's far face, which DFT holds as they are. r²SCAN+rVV10 in our DFT code (PAW, 480 eV, dipole correction) relaxed up to 6 Å on each side of the interface, and the same atoms of each slab alone, for up to three pairs of endings. The values are those of the pair with the highest work of separation less the cost of its two cuts, which is the potential's less what the bare slabs gain in DFT. Band edges are those of the unstrained bulk crystals in HSE06, plus any spin–orbit shift from r²SCAN in VASP, lined up by the atoms' potentials in each slab's middle, and followed to the interface along any field there.", "check_against_measurements": {"summary": "The barriers were compared with published measurements on 249 pairs, whatever face was measured and with a pair's two barriers related by its measured gap, and were 0.45 eV off for electrons and 0.53 for holes (root mean square), with the largest misses on wide gaps. Their differences between two substrates under one metal beat predicting none, though for electrons only narrowly without the gaps of over 5 eV, but those between two metals on one substrate didn't: they were 0.44 eV off against 0.38, though 70% of those measured at 0.2 eV or more had the right sign. The works were compared with those of 62 pairs, mostly from liquid drops on ceramics or glass and then raised by 28% (the median by which the solid metals' calculated surface energies exceed their liquids' measured surface tensions), and were 0.76 J/m² too high on average, most of all on nitrides, SiC and diamond, and their differences were worse than predicting none (1.04 against 0.54 J/m²). The dipole is unchecked. Where two metals' barriers were calculated to differ by 0.65 eV or more, the measured difference was typically a third of that, so a ranking of metals is the calculation's, and may not hold in real contacts. The 25 electron barriers that were calculated at 0.6 eV or less, with 1.5 eV or more for holes, were 0.5 eV too low on average. About a fifth of the library was added after this comparison: most of its magnets, ordered alloys and semimetals, every crystal of over 24 atoms, and those with Pr, Nd or a noble gas. Eleven electron barriers with those metals, seven of them Cr's, were then 0.77 eV off, or 0.43 without Cr on BN, which was 2.2 eV too low. Three more were stopped unfinished.", "properties": {"electron barrier": {"bar": "missed, with an error in a change of substrate of 0.63 eV, against a bar of 0.40 and 1.31 for predicting no change", "least_change_taken_as_resolved": "0.65 eV"}, "hole barrier": {"bar": "missed, with an error in a change of substrate of 0.80 eV, against a bar of 0.40 and 1.71 for predicting no change", "least_change_taken_as_resolved": "0.8 eV"}}, "failed": {"a barrier's change between two metals on one substrate": "an error of 0.44 eV, against a bar of 0.40 and 0.38 for predicting no change", "work of separation": "an error in a change of 1.04 J/m², against a bar of 0.45 and 0.54 for predicting no change"}}, "known_limit": "Against measurements of liquid metals on crystals with a gap, this method's works of separation did worse than predicting no change. They are those of ideal, clean faces, and can be many times the measured ones, above all on diamond, SiC and nitrides. Where our DFT code holds a lanthanide's 4f shell in the core, it uses pslibrary's PAW files with an added f projector. That projector was set by agreement with VASP, so a repeat in VASP isn't wholly independent.", "warnings": ["Cr₂AlC is taken to have no magnetic order, and so has no spin here, whether or not r²SCAN would give it a moment.", "The 4f electrons of Sm are held in the core, as for a trivalent atom, by pslibrary's PAW files with an added f projector that was set by agreement with VASP.", "Nothing tests how far the two crystals would react in time, or whether this interface could be grown. Other faces, endings or oxygen contents can give very different values."], "caution": "Some of these results are doubtful; see the notes after them.", "substrate": {"formula": "Sm2O2S", "space_group": "P-3m1", "lattice_lengths_A": [3.892, 3.892, 6.72], "face": "(0001)", "cells_in_the_ending": 1, "outer_planes_before_relaxing": "O, Sm at 0.6 Å, S at 2.5 Å", "on_the_relaxed_bare_face": "each element's outermost atom lies at a depth of 0.0 Å for O, 0.6 Å for Sm and 2.5 Å for S", "hse06_gap_eV": 3.93, "r2scan_rvv10_gap_without_spin_orbit_coupling_eV": 3.23, "spin_orbit_coupling_included": true, "bare_ionisation_energy_eV": 5.91, "bare_electron_affinity_eV": 1.98}, "film": {"formula": "Cr2AlC", "space_group": "P6_3/mmc", "lattice_lengths_A": [2.824, 2.824, 12.603], "face": "(0001)", "cells_in_the_ending": 1, "outer_planes_before_relaxing": "Cr, C at 1.1 Å, Cr at 2.1 Å", "on_the_relaxed_bare_face": "each element's outermost atom lies at a depth of 0.0 Å for Cr, 1.0 Å for C and 4.1 Å for Al", "note": "The lattice lengths are the unstrained crystal's, and the bare levels the strained film's.", "bare_work_function_eV": 4.69}, "fit": "13 cells of Cr₂AlC(0001) on 7 of Sm₂O₂S(0001), with [2-750] along [5-4-10], in 91.8 Å² and 209 atoms; the film is strained by +1.1% and +1.1% in the plane and −1.0% along its normal", "values": {"electron_barrier_eV": 0.85, "hole_barrier_eV": 3.08, "work_of_separation_J_per_m2": 2.12, "shortest_distance_across_A": 1.98, "interface_dipole_eV": 1.86}, "standard_errors": {}, "definitions": {"electron_barrier_eV": "The substrate's conduction edge less the Fermi level.", "hole_barrier_eV": "The Fermi level less the substrate's valence edge.", "work_of_separation_J_per_m2": "The energy to part the interface into two relaxed slabs, with the film still strained.", "shortest_distance_across_A": "The shortest distance between an atom of the substrate and one of the film.", "interface_dipole_eV": "How far joining raises the film's levels against the substrate's, from where a common vacuum level puts them."}, "search": ["the learned potential PET-MAD, with D3's dispersion, relaxed 32 placings of 2 pairs of endings, and has a work of separation of 2.18 J/m² for this one", "Sm₂O₂S ends, before relaxing and in one cell of its face, in O, Sm at 0.6 Å, S at 2.5 Å", "Cr₂AlC ends, before relaxing and in one cell of its face, in Cr, C at 1.1 Å, Cr at 2.1 Å", "the potential has no spin, and was given Y in place of Sm"], "other_endings": ["in the same DFT with Cr₂AlC ending in Al, Cr at 2.1 Å, which ranks 0.83 J/m² behind: electron barrier 0.40 eV, hole barrier 3.54 eV, dipole +2.13 eV and work of separation 1.24 J/m², with a bare work function of 4.51 eV for Cr₂AlC and Al–O nearest across (its joined cell's furthest atom, of O, moved 0.88 Å; less sure, for charge in r²SCAN's own bands and the start of a reaction or of mixing)"], "bonding": "shortest distance across 1.98 Å (Cr–O, the film's atom first); contacts within 1.17 times their covalent radii and 0.7 Å of both atoms' shortest: Cr–O 13.1 per nm² at 1.98–2.17 Å, Cr–Sm 1.1 per nm² at 2.75 Å", "structure": {"cell_A": [[-1.946, 10.112, 0.0], [-7.784, -6.741, 0.0], [0.0, 0.0, 44.8]], "symbols": "O Sm S Sm O O Sm S Sm O O Sm S Sm O O Sm S Sm O O Sm S Sm O O Sm S Sm O O Sm S Sm O O Sm S Sm O O Sm S Sm O O Sm S Sm O O Sm S Sm O O Sm S Sm O O Sm S Sm O O Sm S Sm O O Sm S Sm O O Sm S Sm O O Sm S Sm O O Sm S Sm O O Sm S Sm O O Sm S Sm O O Sm S Sm O Al Cr C Cr Al Cr C Cr Al Cr C Cr Al Cr C Cr Al Cr C Cr Al Cr C Cr Al Cr C Cr Al Cr C Cr Al Cr C Cr Al Cr C Cr Al Cr C Cr Al Cr C Cr Al Cr C Cr Al Cr C Cr Al Cr C Cr Al Cr C Cr Al Cr C Cr Al Cr C Cr Al Cr C Cr Al Cr C Cr Al Cr C Cr Al Cr C Cr Al Cr C Cr Al Cr C Cr Al Cr C Cr Al Cr C Cr", "substrate_atoms": 105, "positions_from_the_learned_potential_A": [[-5.84, -1.12, 7.18], [-3.89, -2.25, 7.73], [-5.84, -3.37, 9.58], [-5.84, -1.13, 11.43], [-3.89, -2.25, 11.96], [-5.84, -1.12, 13.7], [-3.89, -2.25, 14.3], [-5.84, -3.37, 16.19], [-5.84, -1.12, 18.08], [-3.89, -2.25, 18.68], [-5.84, -1.12, 20.42], [-3.89, -2.25, 20.91], [-5.77, -3.4, 22.81], [-5.97, -1.21, 24.57], [-3.89, -2.24, 25.61], [-7.78, 2.25, 7.18], [-5.84, 1.12, 7.73], [-7.79, 0.0, 9.58], [-7.79, 2.25, 11.43], [-5.84, 1.12, 11.96], [-7.78, 2.25, 13.7], [-5.84, 1.12, 14.3], [-7.78, -0.0, 16.19], [-7.78, 2.25, 18.08], [-5.84, 1.12, 18.68], [-7.78, 2.25, 20.42], [-5.84, 1.12, 20.92], [-7.78, 0.06, 22.85], [-7.79, 2.25, 24.81], [-5.83, 0.95, 25.43], [-3.89, 2.25, 7.18], [-1.95, 1.12, 7.73], [-3.89, 0.0, 9.58], [-3.9, 2.25, 11.43], [-1.95, 1.12, 11.96], [-3.89, 2.25, 13.7], [-1.95, 1.12, 14.3], [-3.89, -0.0, 16.19], [-3.89, 2.25, 18.08], [-1.95, 1.12, 18.68], [-3.89, 2.25, 20.42], [-1.95, 1.13, 20.91], [-3.96, -0.05, 22.81], [-3.92, 2.25, 24.48], [-1.99, 1.31, 25.0], [-5.84, 5.62, 7.18], [-3.89, 4.49, 7.73], [-5.84, 3.37, 9.58], [-5.84, 5.62, 11.43], [-3.89, 4.49, 11.96], [-5.84, 5.62, 13.7], [-3.89, 4.49, 14.3], [-5.84, 3.37, 16.19], [-5.84, 5.62, 18.08], [-3.89, 4.49, 18.68], [-5.84, 5.62, 20.42], [-3.88, 4.49, 20.91], [-5.89, 3.35, 22.84], [-5.69, 5.55, 24.57], [-3.71, 4.43, 25.0], [-7.78, -4.5, 7.18], [-7.79, 4.49, 7.73], [-0.0, 0.0, 9.58], [-7.79, -4.5, 11.43], [-7.78, 4.49, 11.96], [-7.78, -4.49, 13.7], [-7.78, 4.49, 14.3], [0.0, 0.0, 16.19], [-7.78, -4.49, 18.08], [-7.78, 4.49, 18.68], [-7.78, -4.49, 20.42], [-7.78, 4.49, 20.92], [-9.69, 3.34, 22.84], [-7.78, -4.52, 24.48], [-7.63, 4.59, 25.43], [-1.95, 5.62, 7.18], [-7.79, -2.25, 7.73], [-1.95, 3.37, 9.58], [-1.95, 5.62, 11.43], [-7.78, -2.25, 11.96], [-1.95, 5.62, 13.7], [-7.78, -2.25, 14.3], [-1.95, 3.37, 16.19], [-1.95, 5.62, 18.08], [-7.78, -2.25, 18.68], [-1.95, 5.62, 20.42], [-7.79, -2.25, 20.91], [-1.95, 3.37, 22.66], [-1.93, 5.63, 24.48], [-7.93, -2.38, 25.0], [-1.95, -1.12, 7.18], [-1.95, 7.86, 7.73], [-3.89, 6.74, 9.58], [-1.95, -1.13, 11.43], [-1.95, 7.86, 11.96], [-1.95, -1.12, 13.7], [-1.95, 7.86, 14.3], [-3.89, 6.74, 16.19], [-1.95, -1.12, 18.08], [-1.95, 7.86, 18.68], [-1.95, -1.12, 20.42], [-1.95, 7.87, 20.92], [-3.91, 6.82, 22.81], [-1.96, -0.97, 24.57], [-2.1, 7.95, 25.43], [-1.8, 5.01, 37.62], [-3.29, 4.32, 35.46], [-3.15, 5.96, 34.42], [-1.8, 5.01, 33.35], [-3.29, 4.29, 31.2], [-1.83, 4.95, 28.97], [-3.17, 5.98, 27.98], [-3.48, 4.37, 26.92], [-3.45, 2.68, 37.62], [-4.94, 1.98, 35.46], [-4.79, 3.63, 34.42], [-3.44, 2.68, 33.35], [-4.86, 1.98, 31.28], [-3.36, 2.69, 28.98], [-4.83, 3.61, 28.06], [-5.17, 1.91, 27.13], [-0.6, 2.42, 37.62], [-2.1, 1.73, 35.46], [-1.95, 3.37, 34.42], [-0.6, 2.42, 33.35], [-2.08, 1.75, 31.2], [-0.64, 2.49, 28.97], [-1.95, 3.37, 27.72], [-2.04, 1.55, 26.92], [-5.1, 0.35, 37.62], [-6.59, -0.35, 35.46], [-6.44, 1.29, 34.42], [-5.09, 0.34, 33.35], [-6.55, -0.39, 31.3], [-4.99, 0.34, 29.24], [-6.44, 1.3, 28.48], [-6.56, -0.11, 27.16], [-2.25, 0.09, 37.62], [-3.74, -0.61, 35.46], [-3.59, 1.03, 34.42], [-2.25, 0.08, 33.35], [-3.71, -0.6, 31.27], [-2.24, 0.12, 29.13], [-3.59, 1.02, 27.98], [-3.73, -0.75, 27.11], [-9.14, 3.2, 37.62], [-2.85, 9.24, 35.46], [-0.75, 0.78, 34.42], [-9.13, 3.19, 33.35], [-2.9, 9.24, 31.3], [-9.23, 3.28, 29.36], [-0.71, 0.76, 28.05], [-2.65, 9.11, 27.16], [-6.74, -1.99, 37.62], [-8.23, -2.68, 35.46], [-8.09, -1.04, 34.42], [-6.74, -1.99, 33.35], [-8.26, -2.67, 31.2], [-6.77, -2.0, 29.13], [-8.08, -0.99, 28.05], [-8.1, -2.54, 26.92], [-3.9, -2.25, 37.62], [-5.39, -2.94, 35.46], [-5.24, -1.3, 34.42], [-3.89, -2.25, 33.35], [-5.41, -2.91, 31.27], [-3.89, -2.24, 29.26], [-5.26, -1.26, 28.18], [-5.26, -2.85, 27.11], [-3.0, 7.61, 37.62], [-4.49, 6.91, 35.46], [-2.4, -1.56, 34.42], [-2.99, 7.6, 33.35], [-4.5, 6.88, 31.27], [-3.05, 7.53, 29.24], [-2.36, -1.55, 28.18], [-4.63, 6.99, 27.11], [-7.94, 0.61, 37.62], [-1.65, 6.65, 35.46], [-9.28, 1.55, 34.42], [-7.93, 0.6, 33.35], [-1.7, 6.58, 31.28], [-7.95, 0.48, 29.36], [-9.28, 1.56, 28.48], [-1.61, 6.9, 27.13], [-5.54, -4.58, 37.62], [-7.04, -5.27, 35.46], [-6.89, -3.63, 34.42], [-5.54, -4.58, 33.35], [-7.08, -5.19, 31.28], [-5.58, -4.49, 29.24], [-6.87, -3.61, 27.97], [-6.84, -5.42, 27.13], [-4.65, 5.27, 37.62], [-6.14, 4.58, 35.46], [-5.99, 6.22, 34.42], [-4.64, 5.27, 33.35], [-6.12, 4.63, 31.3], [-4.62, 5.26, 29.13], [-6.01, 6.19, 28.18], [-6.35, 4.48, 27.16], [-6.29, 2.94, 37.62], [-7.79, 2.24, 35.46], [-7.64, 3.89, 34.42], [-6.29, 2.94, 33.35], [-7.79, 2.25, 31.33], [-6.17, 2.99, 29.36], [-7.64, 3.89, 28.48], [-7.78, 2.25, 27.54]], "relaxed_positions_A": [[-5.84, -1.12, 7.18], [-3.89, -2.25, 7.73], [-5.84, -3.37, 9.58], [-5.84, -1.13, 11.43], [-3.89, -2.25, 11.96], [-5.84, -1.12, 13.7], [-3.89, -2.25, 14.3], [-5.84, -3.37, 16.19], [-5.84, -1.12, 18.08], [-3.89, -2.25, 18.68], [-5.84, -1.12, 20.42], [-3.89, -2.25, 21.01], [-5.76, -3.4, 22.91], [-5.9, -1.22, 24.78], [-3.89, -2.25, 25.84], [-7.78, 2.25, 7.18], [-5.84, 1.12, 7.73], [-7.79, 0.0, 9.58], [-7.79, 2.25, 11.43], [-5.84, 1.12, 11.96], [-7.78, 2.25, 13.7], [-5.84, 1.12, 14.3], [-7.78, 0.0, 16.19], [-7.78, 2.25, 18.08], [-5.84, 1.12, 18.68], [-7.78, 2.25, 20.42], [-5.84, 1.12, 21.02], [-7.76, 0.05, 22.93], [-7.78, 2.25, 25.0], [-5.87, 0.96, 25.65], [-3.89, 2.25, 7.18], [-1.95, 1.12, 7.73], [-3.89, 0.0, 9.58], [-3.9, 2.25, 11.43], [-1.95, 1.12, 11.96], [-3.89, 2.25, 13.7], [-1.95, 1.12, 14.3], [-3.89, 0.0, 16.19], [-3.89, 2.25, 18.08], [-1.95, 1.12, 18.68], [-3.89, 2.25, 20.42], [-1.95, 1.13, 21.02], [-3.96, -0.05, 22.91], [-3.94, 2.23, 24.67], [-1.97, 1.3, 25.18], [-5.84, 5.62, 7.18], [-3.89, 4.49, 7.73], [-5.84, 3.37, 9.58], [-5.84, 5.62, 11.43], [-3.89, 4.49, 11.96], [-5.84, 5.62, 13.7], [-3.89, 4.49, 14.3], [-5.84, 3.37, 16.19], [-5.84, 5.62, 18.08], [-3.89, 4.49, 18.68], [-5.84, 5.62, 20.42], [-3.89, 4.49, 21.02], [-5.89, 3.37, 22.93], [-5.72, 5.61, 24.78], [-3.72, 4.43, 25.18], [-7.78, -4.5, 7.18], [-7.79, 4.49, 7.73], [-0.0, 0.0, 9.58], [-7.79, -4.5, 11.43], [-7.78, 4.49, 11.96], [-7.78, -4.49, 13.7], [-7.78, 4.49, 14.3], [0.0, 0.0, 16.19], [-7.78, -4.49, 18.08], [-7.78, 4.49, 18.68], [-7.78, -4.49, 20.42], [-7.78, 4.49, 21.02], [-9.7, 3.32, 22.93], [-7.74, -4.52, 24.67], [-7.63, 4.56, 25.65], [-1.95, 5.62, 7.18], [-7.79, -2.25, 7.73], [-1.95, 3.37, 9.58], [-1.95, 5.62, 11.43], [-7.78, -2.25, 11.96], [-1.95, 5.62, 13.7], [-7.78, -2.25, 14.3], [-1.95, 3.37, 16.19], [-1.95, 5.62, 18.08], [-7.78, -2.25, 18.68], [-1.95, 5.62, 20.42], [-7.79, -2.25, 21.02], [-1.95, 3.37, 22.79], [-1.94, 5.67, 24.67], [-7.93, -2.36, 25.18], [-1.95, -1.12, 7.18], [-1.95, 7.86, 7.73], [-3.89, 6.74, 9.58], [-1.95, -1.13, 11.43], [-1.95, 7.86, 11.96], [-1.95, -1.12, 13.7], [-1.95, 7.86, 14.3], [-3.89, 6.74, 16.19], [-1.95, -1.12, 18.08], [-1.95, 7.86, 18.68], [-1.95, -1.12, 20.42], [-1.94, 7.87, 21.02], [-3.9, 6.82, 22.91], [-2.0, -1.01, 24.78], [-2.08, 7.97, 25.65], [-1.8, 5.02, 37.85], [-3.29, 4.32, 35.69], [-3.14, 5.97, 34.64], [-1.8, 5.01, 33.57], [-3.29, 4.29, 31.45], [-1.83, 4.96, 29.24], [-3.17, 5.96, 28.21], [-3.43, 4.36, 27.14], [-3.45, 2.69, 37.85], [-4.94, 1.99, 35.69], [-4.79, 3.63, 34.64], [-3.44, 2.68, 33.57], [-4.86, 1.98, 31.51], [-3.38, 2.68, 29.24], [-4.82, 3.6, 28.25], [-5.1, 1.89, 27.35], [-0.6, 2.43, 37.85], [-2.1, 1.73, 35.69], [-1.95, 3.37, 34.64], [-0.6, 2.42, 33.57], [-2.07, 1.75, 31.45], [-0.63, 2.48, 29.23], [-1.95, 3.37, 28.0], [-2.06, 1.59, 27.14], [-5.09, 0.35, 37.85], [-6.59, -0.34, 35.69], [-6.44, 1.3, 34.64], [-5.09, 0.35, 33.57], [-6.56, -0.38, 31.52], [-5.02, 0.34, 29.47], [-6.43, 1.3, 28.64], [-6.55, -0.15, 27.39], [-2.25, 0.09, 37.85], [-3.74, -0.6, 35.69], [-3.59, 1.04, 34.64], [-2.24, 0.09, 33.57], [-3.71, -0.59, 31.52], [-2.23, 0.13, 29.36], [-3.58, 1.01, 28.22], [-3.75, -0.75, 27.37], [-9.14, 3.2, 37.85], [-2.84, 9.25, 35.69], [-0.75, 0.78, 34.64], [-9.13, 3.2, 33.57], [-2.89, 9.23, 31.52], [-9.21, 3.27, 29.56], [-0.71, 0.76, 28.25], [-2.69, 9.12, 27.39], [-6.74, -1.98, 37.85], [-8.23, -2.68, 35.69], [-8.08, -1.03, 34.64], [-6.74, -1.99, 33.57], [-8.26, -2.67, 31.45], [-6.79, -2.0, 29.36], [-8.09, -1.0, 28.25], [-8.14, -2.58, 27.14], [-3.9, -2.24, 37.85], [-5.39, -2.94, 35.69], [-5.24, -1.29, 34.64], [-3.89, -2.25, 33.57], [-5.42, -2.92, 31.52], [-3.89, -2.25, 29.51], [-5.27, -1.28, 28.43], [-5.26, -2.87, 27.37], [-3.0, 7.61, 37.85], [-4.49, 6.92, 35.69], [-2.4, -1.55, 34.64], [-2.99, 7.61, 33.57], [-4.49, 6.87, 31.52], [-3.04, 7.54, 29.47], [-2.36, -1.55, 28.43], [-4.61, 6.99, 27.37], [-7.94, 0.61, 37.85], [-1.65, 6.66, 35.69], [-9.28, 1.56, 34.64], [-7.93, 0.61, 33.57], [-1.69, 6.59, 31.51], [-7.96, 0.49, 29.56], [-9.28, 1.54, 28.64], [-1.65, 6.84, 27.35], [-5.54, -4.57, 37.85], [-7.04, -5.27, 35.69], [-6.89, -3.63, 34.64], [-5.54, -4.58, 33.57], [-7.07, -5.21, 31.51], [-5.57, -4.51, 29.47], [-6.87, -3.61, 28.21], [-6.87, -5.37, 27.34], [-4.64, 5.28, 37.85], [-6.14, 4.58, 35.69], [-5.99, 6.22, 34.64], [-4.64, 5.27, 33.57], [-6.13, 4.62, 31.52], [-4.61, 5.23, 29.36], [-5.99, 6.19, 28.42], [-6.32, 4.51, 27.39], [-6.29, 2.94, 37.85], [-7.78, 2.25, 35.69], [-7.63, 3.89, 34.64], [-6.29, 2.94, 33.57], [-7.78, 2.24, 31.55], [-6.18, 2.97, 29.55], [-7.64, 3.9, 28.63], [-7.78, 2.24, 27.75]], "largest_force_eV_per_A": 0.013}, "notes_on_the_results": {"warnings": ["The slab of Sm₂O₂S carries a field, by which its levels are put 0.14 eV lower at the interface than in its middle. The values are less sure for that."]}, "run_times": ["structure search with the learned potential PET-MAD and D3 (209 atoms): 251 s on 16 vCPUs (AMD EPYC).", "r²SCAN+rVV10 potentials and edges of a bulk crystal in our DFT code (5 atoms): 7 s on 16 vCPUs (AMD EPYC).", "HSE06 band edges of a bulk crystal in our DFT code (5 atoms): 22 s on 16 vCPUs (AMD EPYC).", "r²SCAN+rVV10 relaxation of a slab in our DFT code, 5 runs (104 to 209 atoms): 38 to 1,003 s each on 16 vCPUs (AMD EPYC).", "r²SCAN+rVV10 single point of a slab in our DFT code, 2 runs (209 atoms): 433 to 663 s each on 60 vCPUs (Intel Xeon).", "r²SCAN+rVV10 single point of a slab in our DFT code, 3 runs (104 to 105 atoms): 46 to 205 s each on 16 vCPUs (AMD EPYC, Intel Xeon)."]}